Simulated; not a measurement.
{"formula": "Pd6GaGe", "space_group": "P4/mmm", "property": "Bader charges", "method": {"name": "r²SCAN, with Bader's analysis of the density", "program": "our DFT code", "known_error": "In our tests on over 100 crystals, our DFT code's and VASP's mean charges of an element differed by 0.01 e in the median, and by about 0.3 e at most, in perchlorates, where our DFT code's match a calculation with all the electrons."}, "notes": ["Sites are numbered by element in the order of the structure's list, and are given only where an element's atoms differ by 0.05 e or more.", "A Bader charge is not an oxidation state: in a salt it's usually smaller, and in an alloy it also counts how the atoms share the space.", "Our own script averages the atoms' charges, and gives any maximum of the density on a bond between two like atoms of a non-metal or metalloid to those atoms.", "Electrons between the atoms, as in an electride, count as an atom's unless the density has a maximum there."], "values": {"mean_charges_e": {"Pd": -0.2, "Ga": 0.69, "Ge": 0.49}, "charges_of_unlike_sites_e": {"Pd1": -0.22, "Pd2": -0.17, "Pd3": -0.2}, "mean_basin_volumes_Å3": {"Pd": 15.4, "Ga": 12.0, "Ge": 13.5}}, "structure": {"cell": {"a": 3.888, "c": 7.79}, "sites": [["Pd", "1a", 0, 0, 0], ["Pd", "1b", 0, 0, 0.5], ["Pd", "4i", 0, 0.5, 0.2501], ["Ga", "1c", 0.5, 0.5, 0], ["Ge", "1d", 0.5, 0.5, 0.5]], "relaxed_in": "r²SCAN", "starting_structure": "a guess, made by putting other elements into a structure that a learned potential had relaxed, and scaling its cell"}, "ground_state": {"method": "r²SCAN", "program": "our DFT code", "energy_above_hull_meV_per_atom": 75, "magnetic_order": "none"}, "notes_on_the_results": {"notes": ["The remaining notes are on the crystal's structure and ground state.", "Another structure of this formula, one built by analogy with a form of Pt₆GaGe, in space group I-42m, lies 61 meV per atom below the crystal."]}, "run_times": {"this_property": ["Our DFT code, r²SCAN single point with Bader charges (8 atoms, 810 k-points): 34 s on 4 vCPUs (Intel Xeon)."]}}